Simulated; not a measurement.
{"material": "Fm-3m SrCl₂(111) on P-4m2 InGaSb₂(100) [zincblende (110)]", "family": "junctions of semiconductors and insulators", "design": {"substrate": "InGaSb2", "film": "SrCl2", "fit": 1}, "method": "One abrupt interface between two stoichiometric slabs in vacuum, at 0 K, with the film strained to the substrate. Indices are on the axes of each space group's standard setting. Each crystal was relaxed beforehand in r²SCAN+rVV10 in VASP. The learned potential PET-MAD ranked its faces and endings, and with D3 chose the arrangement, and but for magnetic metals and some other magnets set the film's thinning and inner displacements and each slab's far face, which DFT holds as they are. r²SCAN+rVV10 in our DFT code (PAW, 480 eV, dipole correction) relaxed up to 6 Å on each side of the interface, and the same atoms of each slab alone, for up to three pairs of endings. The values are those of the pair with the highest work of separation less the cost of its two cuts, which is the potential's less what the bare slabs gain in DFT. Band edges are those of the unstrained bulk crystals in HSE06, plus any spin–orbit shift from r²SCAN in VASP, lined up by the atoms' potentials in each slab's middle, and followed to the interface along any field there.", "check_against_measurements": {"summary": "The valence offsets were compared with published measurements on 103 pairs, whatever face was measured, and the conduction offsets on 40, many of them derived from measured gaps. They were 0.91 and 0.93 eV off (root mean square). Half of the valence offsets were within 0.38 eV, but 19 missed by over 1 eV, and the worst by 3.9 eV. Sorted afterwards, those with a face that is said to be made neutral by a partly filled plane, or with a warning of a field, did no better than predicting no change, and those with a gap of over 6 eV were about 1.2 eV off. The work and the dipole are unchecked. About a fifth of the library was added after this comparison: most of its magnets, ordered alloys and semimetals, every crystal of over 24 atoms, and those with Pr, Nd or a noble gas.", "properties": {"valence offset": {"bar": "missed, with a mean error in a change of 0.92 eV, against a bar of 0.35 and 1.76 for predicting no change", "least_change_taken_as_resolved": "0.95 eV"}, "conduction offset": {"bar": "missed, with a mean error in a change of 0.70 eV, against a bar of 0.35 and 1.42 for predicting no change", "least_change_taken_as_resolved": "0.95 eV"}}}, "known_limit": "Our DFT code often warns that a k-mesh, which is shifted off Γ, lacks the crystal's symmetry. For 107 bulk crystals with that warning, the HSE06 gaps were within 0.1 eV of VASP's. Its effect on the slabs is untested.", "warnings": ["Under this face, InGaSb₂'s ordered cell has planes with unlike shares of In and Ga, where a random alloy's are alike. So its bare levels and the values belong to this ordering and ending, and needn't be the alloy's.", "InGaSb₂ is a small ordered cell, which stands for a crystal whose mixed atoms are usually disordered. Its gap and band edges may differ from a random one's by a few tenths of an eV.", "Nothing tests how far the two crystals would react in time, or whether this interface could be grown. Other faces, endings or oxygen contents can give very different values."], "caution": "Some of these results are doubtful; see the notes after them.", "substrate": {"formula": "InGaSb2", "space_group": "P-4m2", "lattice_lengths_A": [4.445, 4.445, 6.388], "face": "(100)", "cells_in_the_ending": 1, "outer_planes_before_relaxing": "GaSb, InSb at 2.2 Å", "on_the_relaxed_bare_face": "each element's outermost atom lies at a depth of 0.0 Å for Sb, 0.9 Å for Ga and 2.4 Å for In", "hse06_gap_eV": 0.11, "r2scan_rvv10_gap_without_spin_orbit_coupling_eV": 0.06, "spin_orbit_coupling_included": true, "bare_ionisation_energy_eV": 4.59, "bare_electron_affinity_eV": 4.47}, "film": {"formula": "SrCl2", "space_group": "Fm-3m", "lattice_lengths_A": [6.962, 6.962, 6.962], "face": "(111)", "cells_in_the_ending": 1, "outer_planes_before_relaxing": "Cl, Sr at 1.0 Å, Cl at 2.0 Å", "on_the_relaxed_bare_face": "each element's outermost atom lies at a depth of 0.0 Å for Cl and 1.0 Å for Sr", "note": "The lattice lengths are the unstrained crystal's, and the bare levels the strained film's.", "hse06_gap_eV": 6.65, "r2scan_rvv10_gap_without_spin_orbit_coupling_eV": 5.85, "spin_orbit_coupling_included": true, "bare_ionisation_energy_eV": 7.91, "bare_electron_affinity_eV": 1.26}, "fit": "5 cells of SrCl₂(111) on 4 of InGaSb₂(100), with [1-21] along [010], in 113.6 Å² and 155 atoms; the film is strained by +4.2% and +3.8% in the plane and −4.3% along its normal", "values": {"valence_offset_eV": -3.68, "conduction_offset_eV": 2.86, "work_of_separation_J_per_m2": 0.4, "shortest_distance_across_A": 2.38, "interface_dipole_eV": -0.36, "alignment": "straddling (type I), with the lower conduction edge in InGaSb₂ and the higher valence edge in InGaSb₂"}, "standard_errors": {"valence_offset_eV": 0.06, "conduction_offset_eV": 0.06, "interface_dipole_eV": 0.02, "shortest_distance_across_A": 0.11}, "definitions": {"valence_offset_eV": "The film's valence edge less the substrate's.", "conduction_offset_eV": "The film's conduction edge less the substrate's.", "work_of_separation_J_per_m2": "The energy to part the interface into two relaxed slabs, with the film still strained.", "shortest_distance_across_A": "The shortest distance between an atom of the substrate and one of the film.", "interface_dipole_eV": "How far joining raises the film's levels against the substrate's, from where a common vacuum level puts them.", "standard_errors": "Rough allowances for tied endings, a field in a slab, charge in r²SCAN's bands or a semimetal's gap on the k-mesh. They aren't statistical, and leave out the method's own error."}, "search": ["the learned potential PET-MAD, with D3's dispersion, relaxed 32 placings of 2 pairs of endings, and has a work of separation of 0.39 J/m² for this one", "InGaSb₂ ends, before relaxing and in one cell of its face, in GaSb, InSb at 2.2 Å", "SrCl₂ ends, before relaxing and in one cell of its face, in Cl, Sr at 1.0 Å, Cl at 2.0 Å", "InGaSb₂'s indices are on its ordered cell's axes, and its (100) is the (110) face of its parent zincblende"], "other_endings": ["in the same DFT with InGaSb₂ ending in InSb, GaSb at 2.2 Å, which ranks 0.01 J/m² behind: valence offset −3.79 eV, conduction offset +2.74 eV, dipole −0.32 eV and work of separation 0.39 J/m², with a bare ionisation energy of 4.44 eV for InGaSb₂ and Cl–In nearest across (its joined cell's furthest atom, of Cl, moved 2.05 Å; less sure, for a rearranged joined cell and the start of a reaction or of mixing)", "another pair of endings ties with the first, in this ranking or in the potential's alone, so its values could have come first"], "bonding": "shortest distance across 2.38 Å (Cl–Ga, the film's atom first); contacts within 1.17 times their covalent radii and 0.7 Å of both atoms' shortest: Cl–Ga 1.8 per nm² at 2.38–2.43 Å, Sr–Sb 3.5 per nm² at 3.33–3.65 Å", "structure": {"cell_A": [[-8.889, 0.0, 0.0], [-4.445, -12.776, 0.0], [0.0, 0.0, 53.76]], "symbols": "In Sb Ga Sb In Sb Ga Sb In Sb Ga Sb In Sb Ga Sb In Sb Ga Sb In Sb Ga Sb In Sb Ga Sb In Sb Ga Sb In Sb Ga Sb In Sb Ga Sb In Sb Ga Sb In Sb Ga Sb In Sb Ga Sb In Sb Ga Sb In Sb Ga Sb In Sb Ga Sb In Sb Ga Sb In Sb Ga Sb In Sb Ga Sb In Sb Ga Sb Cl Sr Cl Cl Sr Cl Cl Sr Cl Cl Sr Cl Cl Sr Cl Cl Sr Cl Cl Sr Cl Cl Sr Cl Cl Sr Cl Cl Sr Cl Cl Sr Cl Cl Sr Cl Cl Sr Cl Cl Sr Cl Cl Sr Cl Cl Sr Cl Cl Sr Cl Cl Sr Cl Cl Sr Cl Cl Sr Cl Cl Sr Cl Cl Sr Cl Cl Sr Cl Cl Sr Cl Cl Sr Cl", "substrate_atoms": 80, "positions_from_the_learned_potential_A": [[-8.9, -6.84, 7.72], [-6.67, -1.93, 6.97], [-6.66, -3.14, 9.36], [-8.89, -4.64, 9.42], [-8.89, -6.39, 11.63], [-6.67, -1.71, 11.63], [-6.67, -3.19, 13.86], [-8.89, -4.68, 13.86], [-8.89, -6.39, 16.08], [-6.67, -1.71, 16.08], [-6.67, -3.19, 18.3], [-8.89, -4.68, 18.3], [-8.89, -6.39, 20.52], [-6.67, -1.71, 20.52], [-6.67, -3.2, 22.75], [-8.88, -4.72, 22.78], [-8.91, -6.31, 25.13], [-6.69, -1.7, 24.96], [-6.65, -3.47, 26.95], [-8.93, -4.82, 27.51], [-4.45, -6.84, 7.72], [-2.23, -1.93, 6.97], [-2.22, -3.14, 9.36], [-4.44, -4.64, 9.42], [-4.44, -6.39, 11.63], [-2.22, -1.71, 11.63], [-2.22, -3.19, 13.86], [-4.44, -4.68, 13.86], [-4.44, -6.39, 16.08], [-2.22, -1.71, 16.08], [-2.22, -3.19, 18.3], [-4.44, -4.68, 18.3], [-4.44, -6.39, 20.52], [-2.22, -1.71, 20.52], [-2.23, -3.25, 22.67], [-4.46, -4.72, 22.78], [-4.44, -6.37, 25.1], [-2.23, -1.71, 24.78], [-2.19, -3.35, 26.84], [-4.37, -4.79, 27.41], [-4.45, -0.45, 7.72], [-6.67, -8.32, 6.97], [-6.66, -9.53, 9.36], [-8.89, -11.02, 9.42], [-4.44, 0.0, 11.63], [-6.67, -8.1, 11.63], [-6.67, -9.58, 13.86], [-8.89, -11.07, 13.86], [-4.44, 0.0, 16.08], [-6.67, -8.1, 16.08], [-6.67, -9.58, 18.3], [-8.89, -11.07, 18.3], [-4.44, 0.0, 20.52], [-6.67, -8.1, 20.52], [-6.68, -9.6, 22.72], [-8.89, -11.11, 22.78], [-4.45, -0.0, 25.08], [-6.7, -8.06, 24.91], [-6.68, -10.02, 26.66], [-8.92, -11.19, 27.4], [-8.9, -0.45, 7.72], [-11.12, -8.32, 6.97], [-11.11, -9.53, 9.36], [-4.44, -11.02, 9.42], [0.0, 0.0, 11.63], [-11.11, -8.1, 11.63], [-11.11, -9.58, 13.86], [-4.44, -11.07, 13.86], [0.0, 0.0, 16.08], [-11.11, -8.1, 16.08], [-11.11, -9.58, 18.3], [-4.44, -11.07, 18.3], [0.0, 0.0, 20.52], [-11.11, -8.1, 20.52], [-11.1, -9.6, 22.71], [-4.44, -11.08, 22.77], [-4.48, -12.77, 25.05], [-11.11, -8.06, 24.85], [-11.14, -9.81, 26.81], [-4.45, -11.24, 27.43], [-6.51, -1.8, 46.79], [-12.44, -12.03, 45.81], [-9.47, -12.03, 44.92], [-12.42, -12.03, 42.89], [-9.46, -12.02, 42.0], [-6.49, -1.8, 41.1], [-9.46, -12.03, 39.06], [-6.49, -1.8, 38.15], [-12.42, -12.03, 37.25], [-6.49, -1.8, 35.21], [-12.42, -12.02, 34.31], [-9.38, -12.16, 33.51], [-11.93, -11.85, 31.27], [-9.12, -12.4, 30.59], [-6.51, -1.95, 29.17], [-2.06, -4.36, 46.79], [-3.55, -1.81, 45.81], [-9.47, -1.81, 44.92], [-3.53, -1.8, 42.89], [-9.46, -1.8, 42.0], [-2.05, -4.36, 41.1], [-9.46, -1.8, 39.06], [-2.05, -4.36, 38.15], [-3.53, -1.8, 37.25], [-2.05, -4.36, 35.21], [-3.53, -1.8, 34.31], [-9.41, -1.69, 33.34], [-3.55, -2.23, 31.4], [-9.19, -1.38, 30.46], [-2.24, -1.56, 28.38], [-10.95, -9.47, 46.79], [-3.55, -6.92, 45.81], [-9.47, -6.92, 44.92], [-3.53, -6.92, 42.89], [-9.46, -6.91, 42.0], [-10.94, -9.47, 41.1], [-9.46, -6.92, 39.06], [-10.94, -9.47, 38.15], [-3.53, -6.92, 37.25], [-10.94, -9.47, 35.21], [-3.53, -6.91, 34.31], [-9.39, -6.85, 33.44], [-3.34, -6.62, 31.38], [-9.36, -6.88, 30.5], [-11.29, -8.33, 28.73], [-6.51, -6.91, 46.79], [-7.99, -4.37, 45.81], [-5.03, -4.36, 44.92], [-7.98, -4.36, 42.89], [-5.01, -4.36, 42.0], [-6.49, -6.92, 41.1], [-5.01, -4.36, 39.06], [-6.49, -6.91, 38.15], [-7.98, -4.36, 37.25], [-6.49, -6.92, 35.21], [-7.97, -4.36, 34.31], [-5.14, -4.43, 33.47], [-8.21, -4.22, 31.31], [-5.34, -4.51, 30.6], [-6.51, -7.21, 29.93], [-6.51, -12.02, 46.79], [-7.99, -9.48, 45.81], [-5.03, -9.47, 44.92], [-7.98, -9.47, 42.89], [-5.01, -9.47, 42.0], [-6.49, -12.03, 41.1], [-5.01, -9.47, 39.06], [-6.49, -12.02, 38.15], [-7.98, -9.47, 37.25], [-6.49, -12.03, 35.21], [-7.97, -9.47, 34.31], [-5.0, -9.39, 33.3], [-8.96, -9.55, 31.39], [-4.61, -9.38, 30.45], [-6.35, -11.76, 30.87]], "relaxed_positions_A": [[-8.9, -6.84, 7.72], [-6.67, -1.93, 6.97], [-6.66, -3.14, 9.36], [-8.89, -4.64, 9.42], [-8.89, -6.39, 11.63], [-6.67, -1.71, 11.63], [-6.67, -3.19, 13.86], [-8.89, -4.68, 13.86], [-8.89, -6.39, 16.08], [-6.67, -1.71, 16.08], [-6.67, -3.19, 18.3], [-8.89, -4.68, 18.3], [-8.89, -6.39, 20.52], [-6.67, -1.71, 20.52], [-6.67, -3.19, 22.74], [-8.88, -4.72, 22.8], [-8.91, -6.31, 25.14], [-6.68, -1.69, 24.97], [-6.65, -3.48, 26.93], [-8.93, -4.79, 27.53], [-4.45, -6.84, 7.72], [-2.23, -1.93, 6.97], [-2.22, -3.14, 9.36], [-4.44, -4.64, 9.42], [-4.44, -6.39, 11.63], [-2.22, -1.71, 11.63], [-2.22, -3.19, 13.86], [-4.44, -4.68, 13.86], [-4.44, -6.39, 16.08], [-2.22, -1.71, 16.08], [-2.22, -3.19, 18.3], [-4.44, -4.68, 18.3], [-4.44, -6.39, 20.52], [-2.22, -1.71, 20.52], [-2.23, -3.25, 22.66], [-4.46, -4.71, 22.8], [-4.44, -6.37, 25.1], [-2.23, -1.7, 24.79], [-2.2, -3.34, 26.84], [-4.36, -4.78, 27.42], [-4.45, -0.45, 7.72], [-6.67, -8.32, 6.97], [-6.66, -9.53, 9.36], [-8.89, -11.02, 9.42], [-4.44, 0.0, 11.63], [-6.67, -8.1, 11.63], [-6.67, -9.58, 13.86], [-8.89, -11.07, 13.86], [-4.44, 0.0, 16.08], [-6.67, -8.1, 16.08], [-6.67, -9.58, 18.3], [-8.89, -11.07, 18.3], [-4.44, 0.0, 20.52], [-6.67, -8.1, 20.52], [-6.68, -9.6, 22.72], [-8.89, -11.11, 22.79], [-4.44, 0.0, 25.09], [-6.69, -8.05, 24.92], [-6.66, -10.0, 26.68], [-8.92, -11.16, 27.42], [-8.9, -0.45, 7.72], [-11.12, -8.32, 6.97], [-11.11, -9.53, 9.36], [-4.44, -11.02, 9.42], [0.0, 0.0, 11.63], [-11.11, -8.1, 11.63], [-11.11, -9.58, 13.86], [-4.44, -11.07, 13.86], [0.0, 0.0, 16.08], [-11.11, -8.1, 16.08], [-11.11, -9.58, 18.3], [-4.44, -11.07, 18.3], [0.0, 0.0, 20.52], [-11.11, -8.1, 20.52], [-11.1, -9.59, 22.7], [-4.44, -11.08, 22.78], [-4.48, -12.77, 25.04], [-11.1, -8.05, 24.86], [-11.15, -9.82, 26.8], [-4.44, -11.25, 27.44], [-6.5, -1.81, 46.77], [-12.43, -12.03, 45.79], [-9.46, -12.03, 44.91], [-12.41, -12.03, 42.87], [-9.45, -12.03, 41.98], [-6.49, -1.81, 41.08], [-9.45, -12.03, 39.04], [-6.48, -1.81, 38.14], [-12.41, -12.03, 37.23], [-6.48, -1.81, 35.19], [-12.41, -12.03, 34.29], [-9.38, -12.16, 33.52], [-11.93, -11.86, 31.28], [-9.11, -12.43, 30.56], [-6.49, -1.93, 29.21], [-2.05, -4.36, 46.77], [-3.54, -1.81, 45.79], [-9.46, -1.81, 44.91], [-3.52, -1.81, 42.87], [-9.45, -1.81, 41.98], [-2.04, -4.36, 41.08], [-9.45, -1.81, 39.04], [-2.04, -4.36, 38.14], [-3.52, -1.81, 37.23], [-2.04, -4.36, 35.19], [-3.52, -1.81, 34.29], [-9.4, -1.7, 33.35], [-3.52, -2.25, 31.41], [-9.2, -1.38, 30.45], [-2.27, -1.53, 28.38], [-10.94, -9.47, 46.77], [-3.54, -6.92, 45.79], [-9.46, -6.92, 44.91], [-3.52, -6.92, 42.87], [-9.45, -6.92, 41.98], [-10.93, -9.47, 41.08], [-9.45, -6.92, 39.04], [-10.93, -9.47, 38.14], [-3.52, -6.92, 37.23], [-10.93, -9.47, 35.19], [-3.52, -6.92, 34.29], [-9.38, -6.85, 33.45], [-3.34, -6.62, 31.38], [-9.36, -6.89, 30.47], [-11.29, -8.32, 28.72], [-6.5, -6.92, 46.77], [-7.98, -4.37, 45.79], [-5.02, -4.37, 44.91], [-7.97, -4.36, 42.87], [-5.0, -4.36, 41.98], [-6.49, -6.92, 41.08], [-5.0, -4.36, 39.04], [-6.48, -6.92, 38.14], [-7.97, -4.36, 37.23], [-6.48, -6.92, 35.19], [-7.97, -4.36, 34.29], [-5.13, -4.42, 33.48], [-8.22, -4.22, 31.31], [-5.35, -4.51, 30.59], [-6.5, -7.22, 29.95], [-6.5, -12.03, 46.77], [-7.98, -9.48, 45.79], [-5.02, -9.48, 44.91], [-7.97, -9.47, 42.87], [-5.0, -9.47, 41.98], [-6.49, -12.03, 41.08], [-5.0, -9.47, 39.04], [-6.48, -12.03, 38.14], [-7.97, -9.47, 37.23], [-6.48, -12.03, 35.19], [-7.97, -9.47, 34.29], [-4.99, -9.39, 33.31], [-8.97, -9.56, 31.4], [-4.6, -9.39, 30.44], [-6.35, -11.76, 30.93]], "largest_force_eV_per_A": 0.049}, "notes_on_the_results": {"warnings": ["r²SCAN inverts InGaSb₂'s bands, at least with spin–orbit coupling, so its shifts are those of its p and s levels at Γ, which were told apart once beforehand. Its edges are less sure for that.", "The joined cell has rearranged, moving an atom of Cl in SrCl₂ by 3.1 Å, and another search could end elsewhere."]}, "run_times": ["structure search with the learned potential PET-MAD and D3 (155 atoms): 225 s on 16 vCPUs (AMD EPYC).", "r²SCAN+rVV10 potentials and edges of a bulk crystal in our DFT code, 2 runs (3 to 4 atoms): 4 s each on 16 vCPUs (AMD EPYC).", "HSE06 band edges of a bulk crystal in our DFT code, 2 runs (3 to 4 atoms): 5 to 6 s each on 16 vCPUs (AMD EPYC).", "r²SCAN+rVV10 relaxation of a slab in our DFT code, 5 runs (75 to 155 atoms): 25 to 347 s each on 16 vCPUs (AMD EPYC, Intel Xeon).", "r²SCAN+rVV10 single point of a slab in our DFT code, 5 runs (75 to 155 atoms): 26 to 389 s each on 16 vCPUs (AMD EPYC)."]}